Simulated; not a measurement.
{"subject": "Diffusion of N as an interstitial along the coincidence interface of NiAl(110) with Ru(0001)", "series": ["Interstitials diffusing along the coincidence interface of NiAl(110) with Ru(0001), in which the moving element changes", "Diffusion of N as an interstitial along interfaces of NiAl (CsCl type), in which the liner or cap changes"], "method": "Plane-wave PAW r²SCAN, at a cutoff of 510 eV, with no spin–orbit coupling, zero-point energy, tunnelling or entropy. The periodic cell has 172 sites and one defect, 8.1 Å from its images. Its size is fixed, as are the atoms at its second interface, 14.3 Å away through the NiAl and 8.7 Å on the other side. The perfect crystal's cell has 128 sites, and meshes that are about as dense. A learned potential proposed the defect's forms and the hops between them, some of several atoms at once, from 4.5 Å into the NiAl, where heights are negative, to 1.0 Å beyond the interface. The guest wasn't tried on the sites of the Ru or inside that, where it may lie lower. An optimiser of ours then relaxed on r²SCAN's forces the forms that might be lowest, and the forms and saddles of the lowest routes, aiming at 0.03 eV/Å, on 4 k-points and with a Gaussian smearing of 0.25 eV. Those runs had no spin. Hops in which atoms pass from site to site in a ring round the cell, or that take an antisite about half its width from the rest of the defect, were left out. Each relaxed hop was traced from end to end, in steps that move no atom by more than about 1 Å, so a short one may have no points but its ends and its top. No frequencies were calculated. Each energy is a single point on 25 k-points, with a search for lower electronic states, extrapolated from a smearing of 0.15 eV. There the program solves a few k-points and interpolates to the rest, and the search's trials take a coarser mesh. The other methods are such single points on r²SCAN's deciding structures, on 25 k-points, scaled to their own volume of NiAl: PBEsol (480 eV, lengths × 0.9993) and RPBE (480 eV, lengths × 1.0186). Lengths, charges and moments are r²SCAN's. A route is a chain of hops that carries N on without end, at least partly along the named direction, and its migration barrier is its highest point over that defect's lowest form. Each migration barrier counts from the lowest state in its own cell, so where the interface binds the mover it can have a higher one than the crystal and still carry more.", "known_errors": "In random cases without a gap, a second search, twice as hard and on another potential, changed the easiest direction's value by 0.03 eV on average (2% of the mean value), and by over 0.1 eV in 4 of 32, and the other direction's by 0.02 eV on average (1% of the mean value), and by over 0.1 eV in 3 of 32. In tests, mostly of metals' grain boundaries, a new search in a cell of about twice the area changed the easiest direction's value by 0.15 eV on average (8% of the mean value), and by over 0.1 eV in 7 of 12, and the other direction's by 0.13 eV on average (6% of the mean value), and by over 0.1 eV in 3 of 11. One ordered boundary or interface at 0 K isn't a real one, which is more disordered and has many routes.", "lab_check": "This sort missed its lab check, of activation energies along wires' interfaces. Differences between liners or caps were off by 0.39 eV, or 128% of their measured size. Real liners and caps are often amorphous, and ours are crystals.", "clean_interface": {"method": "r²SCAN", "surface_cells_of_wire_and_partner": [8, 15], "angle_between_their_shortest_lattice_vectors_deg": 30.0, "wire_strain_percent": 0, "partner_principal_strains_percent": [-0.2, -2.2], "wire_thickness_A": 14.3, "partner_thickness_A": 8.7, "wire_atoms_in_a_full_layer": 16, "wire_atoms_added_at_the_interface": 0, "wires_outer_layers": [{"atoms": 16, "spacing_from_the_partners_first_layer_A": 2.24}], "pairs_across_the_interface": {"Al-Ru": {"shortest_A": 2.43, "within_3.2_A": {"pairs_per_nm2": 25.9, "mean_A": 2.75}}, "Ni-Ru": {"shortest_A": 2.44, "within_3.24_A": {"pairs_per_nm2": 24.8, "mean_A": 2.77}}}, "work_of_separation_J_m2": 3.7, "work_of_parting_one_layer_within_the_wire_J_m2": 3.58, "found_by": "learned potentials' searches over translations and the number of the wire's formula units, with the lowest forms relaxed in r²SCAN. The orientation and termination were chosen, and the interface was kept sharp."}, "in_the_perfect_crystal": [{"defect": "N as an interstitial", "searched": {"PET-MAD": {"starts": 23, "forms": 2, "paths": 15}, "r²SCAN": {"forms": 2, "paths": 1}}, "forms": [{"form": "A", "N": {"neighbours_A": {"Ni": [1.85, 1.85], "Al": [1.98, 1.98, 1.98, 1.98]}, "next_atom_beyond_those_A": 3.24, "Voronoi_volume_A3": 7.3, "Bader_charge_e": -2.29}, "over_the_lowest_form_eV": {"r²SCAN": 0.0}}, {"form": "B", "N": {"neighbours_A": {"Al": [1.79, 1.79], "Ni": [2.0, 2.0, 2.0, 2.01]}, "next_atom_beyond_those_A": 3.24, "Voronoi_volume_A3": 7.2}, "over_the_lowest_form_eV": {"r²SCAN": 0.16}}], "main_hops": [{"hop": 1, "between_forms": ["A", "B"], "atoms_that_move_A": [["N", 1.43]], "N_at_the_top": {"neighbours_A": {"Al": [1.81, 1.81], "Ni": [1.88, 1.88]}, "next_atom_beyond_those_A": 2.57, "Voronoi_volume_A3": 8.0, "Bader_charge_e": -1.93}, "top_over_its_two_ends_eV": {"r²SCAN": [0.54, 0.38]}, "top_over_the_lowest_form_eV": {"r²SCAN": 0.54}}], "lowest_route_in_any_direction": {"hops_in_a_repeat": 2, "repeat_A": 2.86, "highest_hop": 1, "migration_barrier_eV": {"r²SCAN": 0.54, "PBEsol": 0.51, "RPBE": 0.41}}}], "at_the_interface": [{"defect": "N as an interstitial", "searched": {"PET-MAD": {"starts": 224, "forms": 72, "paths": 602}, "r²SCAN": {"forms": 20, "paths": 19, "further_tops_looked_at": 21}}, "forms": [{"form": "A", "N": {"height_A": -0.02, "neighbours_A": {"Ni": [1.87], "Ru": [1.95, 1.99, 2.02], "Al": [2.03, 2.12]}, "next_atom_beyond_those_A": 3.03, "Voronoi_volume_A3": 8.2, "Bader_charge_e": -1.48}, "over_the_lowest_form_eV": {"r²SCAN": 0.0}}, {"form": "B", "N": {"height_A": 0.03, "neighbours_A": {"Ni": [1.89], "Ru": [1.91, 2.0, 2.0], "Al": [1.91]}, "next_atom_beyond_those_A": 2.52, "Voronoi_volume_A3": 8.3, "Bader_charge_e": -1.41}, "over_the_lowest_form_eV": {"r²SCAN": 0.07}}, {"form": "C", "N": {"height_A": -0.01, "neighbours_A": {"Ni": [1.87], "Al": [1.94, 2.3], "Ru": [1.94, 1.96, 2.03]}, "next_atom_beyond_those_A": 3.07, "Voronoi_volume_A3": 8.2, "Bader_charge_e": -1.46}, "over_the_lowest_form_eV": {"r²SCAN": 0.24}}, {"form": "D", "N": {"height_A": -0.98, "neighbours_A": {"Ni": [1.87, 1.9], "Al": [1.91, 1.91, 2.11], "Ru": [2.08]}, "next_atom_beyond_those_A": 3.22, "Voronoi_volume_A3": 7.6, "Bader_charge_e": -1.99}, "over_the_lowest_form_eV": {"r²SCAN": 0.54}}, {"form": "E", "N": {"height_A": -0.15, "neighbours_A": {"Ni": [1.86], "Al": [1.92, 2.1], "Ru": [1.97, 2.0, 2.12]}, "next_atom_beyond_those_A": 2.99, "Voronoi_volume_A3": 8.1, "Bader_charge_e": -1.58}, "over_the_lowest_form_eV": {"r²SCAN": 0.56}}, {"form": "F", "N": {"height_A": 0.07, "neighbours_A": {"Ni": [1.79, 2.08], "Ru": [1.9, 1.93, 1.97]}, "next_atom_beyond_those_A": 2.6, "Voronoi_volume_A3": 8.4, "Bader_charge_e": -1.1}, "over_the_lowest_form_eV": {"r²SCAN": 0.71}}, {"form": "G", "N": {"height_A": -2.08, "neighbours_A": {"Al": [1.83, 1.83], "Ni": [1.94, 1.94, 1.99, 2.01]}, "next_atom_beyond_those_A": 3.14, "Voronoi_volume_A3": 7.1, "Bader_charge_e": -1.87}, "over_the_lowest_form_eV": {"r²SCAN": 0.83}}, {"form": "H", "N": {"height_A": -2.07, "neighbours_A": {"Ni": [1.85, 1.86], "Al": [1.89, 1.98, 2.05, 2.06]}, "next_atom_beyond_those_A": 3.17, "Voronoi_volume_A3": 7.5, "Bader_charge_e": -2.24}, "over_the_lowest_form_eV": {"r²SCAN": 0.87}}, {"form": "I", "N": {"height_A": -2.1, "neighbours_A": {"Al": [1.83, 1.83], "Ni": [1.93, 1.95, 1.99, 1.99]}, "next_atom_beyond_those_A": 3.13, "Voronoi_volume_A3": 7.1, "Bader_charge_e": -1.87}, "over_the_lowest_form_eV": {"r²SCAN": 0.88}}, {"form": "J", "N": {"height_A": -0.06, "neighbours_A": {"Al": [1.83], "Ni": [1.9], "Ru": [1.93, 1.95, 2.05]}, "next_atom_beyond_those_A": 2.69, "Voronoi_volume_A3": 8.5, "Bader_charge_e": -1.42}, "over_the_lowest_form_eV": {"r²SCAN": 0.95}}, {"form": "K", "N": {"height_A": -4.18, "neighbours_A": {"Ni": [1.85, 1.86], "Al": [1.96, 1.97, 1.98, 1.99]}, "next_atom_beyond_those_A": 3.18, "Voronoi_volume_A3": 7.2, "Bader_charge_e": -2.29}, "over_the_lowest_form_eV": {"r²SCAN": 1.0}}, {"form": "L", "N": {"height_A": -4.15, "neighbours_A": {"Al": [1.79, 1.79], "Ni": [2.0, 2.01, 2.01, 2.02]}, "next_atom_beyond_those_A": 3.19, "Voronoi_volume_A3": 7.2, "Bader_charge_e": -1.92}, "over_the_lowest_form_eV": {"r²SCAN": 1.07}}, {"form": "M", "N": {"height_A": -3.2, "neighbours_A": {"Ni": [1.85, 1.85], "Al": [1.95, 1.97, 1.99, 2.06]}, "next_atom_beyond_those_A": 3.19, "Voronoi_volume_A3": 7.3, "Bader_charge_e": -2.24}, "over_the_lowest_form_eV": {"r²SCAN": 1.17}}], "main_hops": [{"hop": 1, "between_forms": ["E", "C"], "atoms_that_move_A": [["N", 1.58]], "N_at_the_top": {"height_A": -0.42, "neighbours_A": {"Al": [1.86, 1.88], "Ni": [2.04, 2.21], "Ru": [2.06, 2.07]}, "next_atom_beyond_those_A": 2.77, "Voronoi_volume_A3": 8.1, "Bader_charge_e": -1.74}, "top_over_its_two_ends_eV": {"r²SCAN": [0.41, 0.72]}, "top_over_the_lowest_form_eV": {"r²SCAN": 0.97}}, {"hop": 2, "between_forms": ["F", "E"], "atoms_that_move_A": [["N", 1.5]], "N_at_the_top": {"height_A": -0.17, "neighbours_A": {"Ni": [1.76], "Ru": [1.92, 1.96], "Al": [1.99, 2.2]}, "next_atom_beyond_those_A": 2.49, "Voronoi_volume_A3": 8.5, "Bader_charge_e": -1.49}, "top_over_its_two_ends_eV": {"r²SCAN": [0.37, 0.52]}, "top_over_the_lowest_form_eV": {"r²SCAN": 1.08}}, {"hop": 3, "between_forms": ["J", "C"], "atoms_that_move_A": [["N", 1.66]], "N_at_the_top": {"height_A": -0.21, "neighbours_A": {"Al": [1.82], "Ru": [1.9, 2.02], "Ni": [1.9, 2.16]}, "next_atom_beyond_those_A": 2.58, "Voronoi_volume_A3": 8.5, "Bader_charge_e": -1.4}, "top_over_its_two_ends_eV": {"r²SCAN": [0.22, 0.93]}, "top_over_the_lowest_form_eV": {"r²SCAN": 1.17}}, {"hop": 4, "between_forms": ["D", "J"], "atoms_that_move_A": [["N", 1.68]], "N_at_the_top": {"height_A": -0.48, "neighbours_A": {"Al": [1.83], "Ni": [1.9, 1.93], "Ru": [1.91]}, "next_atom_beyond_those_A": 2.47, "Voronoi_volume_A3": 8.6, "Bader_charge_e": -1.46}, "top_over_its_two_ends_eV": {"r²SCAN": [0.64, 0.23]}, "top_over_the_lowest_form_eV": {"r²SCAN": 1.17}}, {"hop": 5, "between_forms": ["H", "G"], "atoms_that_move_A": [["N", 1.59]], "N_at_the_top": {"height_A": -1.99, "neighbours_A": {"Al": [1.83, 1.88], "Ni": [1.84, 1.88]}, "next_atom_beyond_those_A": 2.34, "Voronoi_volume_A3": 8.0, "Bader_charge_e": -1.96}, "top_over_its_two_ends_eV": {"r²SCAN": [0.59, 0.62]}, "top_over_the_lowest_form_eV": {"r²SCAN": 1.46}}, {"hop": 6, "between_forms": ["K", "L"], "atoms_that_move_A": [["N", 1.41]], "N_at_the_top": {"height_A": -4.16, "neighbours_A": {"Al": [1.81, 1.82], "Ni": [1.87, 1.88]}, "next_atom_beyond_those_A": 2.55, "Voronoi_volume_A3": 8.0, "Bader_charge_e": -1.95}, "top_over_its_two_ends_eV": {"r²SCAN": [0.48, 0.4]}, "top_over_the_lowest_form_eV": {"r²SCAN": 1.48}}, {"hop": 7, "between_forms": ["M", "L"], "atoms_that_move_A": [["N", 1.37]], "N_at_the_top": {"height_A": -3.67, "neighbours_A": {"Al": [1.81, 1.82], "Ni": [1.87, 1.88]}, "next_atom_beyond_those_A": 2.48, "Voronoi_volume_A3": 8.0, "Bader_charge_e": -1.95}, "top_over_its_two_ends_eV": {"r²SCAN": [0.33, 0.43]}, "top_over_the_lowest_form_eV": {"r²SCAN": 1.5}}, {"hop": 8, "between_forms": ["M", "I"], "atoms_that_move_A": [["N", 1.44]], "N_at_the_top": {"height_A": -2.7, "neighbours_A": {"Ni": [1.85, 1.87], "Al": [1.86, 1.88]}, "next_atom_beyond_those_A": 2.33, "Voronoi_volume_A3": 7.9, "Bader_charge_e": -1.99}, "top_over_its_two_ends_eV": {"r²SCAN": [0.33, 0.62]}, "top_over_the_lowest_form_eV": {"r²SCAN": 1.5}}], "lowest_route_along_[001]": {"hops_in_a_repeat": 14, "repeat_A": {"[001]": 11.45, "[1-10]": 4.05}, "highest_hop": 8, "migration_barrier_eV": {"r²SCAN": 1.5, "PBEsol": 1.53, "RPBE": 1.31}}, "lowest_route_along_[1-10]": {"hops_in_a_repeat": 8, "repeat_A": {"[001]": 0.0, "[1-10]": 8.1}, "highest_hop": 4, "migration_barrier_eV": {"r²SCAN": 1.17, "PBEsol": 1.19, "RPBE": 1.08}}}], "result": {"in the perfect crystal": {"migration_barrier_eV": {"r²SCAN": 0.54, "PBEsol": 0.51, "RPBE": 0.41}}, "along [001]": {"migration_barrier_eV": {"r²SCAN": 1.5, "PBEsol": 1.53, "RPBE": 1.31}}, "along [1-10]": {"migration_barrier_eV": {"r²SCAN": 1.17, "PBEsol": 1.19, "RPBE": 1.08}}, "segregation_energy_eV_negative_if_bound": {"r²SCAN": -1.04, "PBEsol": -1.13, "RPBE": -1.01}, "easiest_top_over_the_lowest_state_in_the_perfect_crystal_eV": {"r²SCAN": 0.13, "PBEsol": 0.06, "RPBE": 0.07}, "easiest_direction_less_the_perfect_crystal_eV": {"r²SCAN": 0.63, "PBEsol": 0.68, "RPBE": 0.68}, "agreement": "The methods agree on the sign. In r²SCAN, PBEsol and RPBE the migration barrier is higher along the interface. They span 0.05 eV, or 7% of the largest.", "with_the_segregation_energy_counted": {"about": "That difference plus the segregation energy is the change in the activation energy of the flux that this defect carries, while it's dilute and in equilibrium with the perfect crystal. A strongly bound one soon fills its sites, and then gains less. Another defect may carry more.", "easiest_direction_less_the_perfect_crystal_eV": {"r²SCAN": -0.41, "PBEsol": -0.45, "RPBE": -0.34}, "agreement": "The methods agree on the sign. In r²SCAN, PBEsol and RPBE that flux has a lower activation energy along the interface. They span 0.11 eV, or 24% of the largest."}, "log10_rates": {"about": "The common logarithm of (kT/h) exp(−E/kT), per second, with that migration barrier as E. The prefactor is assumed, and entropies and correlation are left out, so it may be off by a few powers of ten. It's for a defect that is already there.", "at_100_C": {"easiest direction": {"r²SCAN": -2.9, "PBEsol": -3.2, "RPBE": -1.7, "spread": 1.5}, "perfect crystal": {"r²SCAN": 5.6, "PBEsol": 6.0, "RPBE": 7.4, "spread": 1.8}}, "at_400_C": {"easiest direction": {"r²SCAN": 4.4, "PBEsol": 4.2, "RPBE": 5.1, "spread": 0.9}, "perfect crystal": {"r²SCAN": 9.1, "PBEsol": 9.3, "RPBE": 10.1, "spread": 1.0}}}}, "structures": {"of": "N as an interstitial, at the interface, relaxed in r²SCAN", "cell_A": [[0.0, 8.0993, 0.0], [-11.4542, -4.0497, 0.0], [-1.27, 0.0, 22.9982]], "interface_at_z_A": 11.5, "symbols": "Ni Al Ni Al Ni Al Ni Al Ni Al Ni Al Ni Al Ni Al Ru Ru Ru Ru Ru Ru Ru Ru Ru Ru Ru Ru Ru Ru Ru Ni Al Ni Al Ni Al Ni Al Ni Al Ni Al Ni Al Ni Al Ni Al Ni Al Ni Al Ni Al Ni Al Ni Al Ni Al Ni Al Ni Al Ni Al Ni Al Ni Al Ni Al Ni Al Ni Al Ni Al Ni Al Ni Al Ni Al Ni Al Ni Al Ni Al Ni Al Ni Al Ni Al Ni Al Ni Al Ni Al Ni Al Ni Al Ni Al Ni Al Ni Al Ni Al Ni Al Ni Al Ni Al Ni Al Ni Al Ni Al Ru Ru Ru Ru Ru Ru Ru Ru Ru Ru Ru Ru Ru Ru Ru Ru Ru Ru Ru Ru Ru Ru Ru Ru Ru Ru Ru Ru Ru Ru Ru Ru Ru Ru Ru Ru Ru Ru Ru Ru Ru Ru Ru Ru Ru N", "lowest_form_A": [[1.39, -4.05, 21.4], [2.85, -2.01, 21.18], [1.53, 0.0, 21.22], [2.85, -6.09, 21.18], [4.17, -4.05, 21.22], [5.68, -2.18, 21.18], [4.36, 0.0, 21.38], [5.68, 2.18, 21.18], [7.34, -4.05, 21.25], [8.58, -1.8, 21.19], [6.9, 0.0, 21.21], [8.58, 1.8, 21.19], [9.78, -4.05, 21.24], [0.02, -6.21, 21.17], [10.26, 0.0, 21.19], [0.02, -1.89, 21.17], [-0.58, 0.0, 19.01], [8.52, -2.78, 18.96], [1.63, -6.74, 18.97], [-0.68, -5.37, 18.95], [8.53, 0.0, 19.09], [3.96, -5.38, 18.97], [1.66, -4.05, 18.96], [-0.68, -2.73, 18.95], [8.52, 2.78, 18.96], [6.16, -4.05, 19.04], [3.96, -2.72, 18.97], [1.63, -1.36, 18.97], [6.27, -1.28, 18.96], [3.89, 0.0, 18.99], [6.27, 1.28, 18.96], [2.68, -2.0, 0.23], [4.13, -0.0, 0.26], [2.68, -6.1, 0.23], [4.12, -4.05, 0.28], [5.56, -2.05, 0.23], [7.0, -0.01, 0.31], [5.56, -6.06, 0.23], [7.0, -4.05, 0.21], [8.42, -2.02, 0.21], [9.84, -0.0, 0.21], [8.42, 2.01, 0.2], [9.84, -4.05, 0.3], [11.27, -2.02, 0.2], [1.24, -4.05, 0.3], [11.27, 2.01, 0.2], [1.23, -0.0, 0.2], [2.67, -0.01, 2.24], [4.11, -6.08, 2.26], [2.68, -4.06, 2.28], [4.11, -2.03, 2.26], [5.54, -0.01, 2.28], [6.98, 2.02, 2.26], [5.56, -4.06, 2.25], [6.98, -2.04, 2.27], [8.42, -0.01, 2.28], [9.84, 2.02, 2.26], [8.4, -4.06, 2.27], [9.84, -2.03, 2.26], [11.25, -0.01, 2.27], [1.24, -2.03, 2.26], [11.27, -4.06, 2.26], [1.24, -6.09, 2.26], [2.67, -6.09, 4.28], [4.11, -4.07, 4.28], [2.67, -2.04, 4.28], [4.09, -0.02, 4.28], [5.54, 2.0, 4.28], [6.96, -4.07, 4.29], [5.54, -2.04, 4.29], [6.98, -0.02, 4.29], [8.4, 2.01, 4.28], [9.84, -4.06, 4.28], [8.4, -2.04, 4.3], [9.83, -0.02, 4.3], [-0.19, -2.04, 4.28], [1.25, -0.02, 4.28], [-0.19, -6.09, 4.29], [1.24, -4.07, 4.29], [2.67, -4.07, 6.3], [4.09, -2.04, 6.31], [2.65, -0.02, 6.31], [4.09, -6.09, 6.31], [5.52, -4.07, 6.32], [6.96, -2.05, 6.32], [5.52, -0.02, 6.3], [6.96, 2.0, 6.31], [8.4, -4.08, 6.29], [9.84, -2.05, 6.32], [8.41, -0.04, 6.32], [9.84, 2.0, 6.31], [-0.17, -0.02, 6.29], [1.24, -6.09, 6.32], [-0.2, -4.07, 6.31], [1.24, -2.04, 6.31], [2.65, -2.02, 8.36], [4.07, -0.02, 8.29], [2.66, -6.11, 8.37], [4.07, -4.07, 8.35], [5.5, -2.06, 8.34], [6.97, -0.03, 8.3], [5.51, 2.02, 8.33], [6.94, -4.07, 8.31], [8.39, -2.05, 8.38], [9.83, -0.03, 8.36], [8.4, 1.98, 8.34], [9.86, -4.07, 8.26], [-0.18, -6.08, 8.39], [1.23, -4.07, 8.28], [-0.18, -2.05, 8.37], [1.22, -0.01, 8.37], [2.84, -0.01, 10.38], [4.11, -6.02, 10.41], [2.54, -4.07, 10.27], [4.1, -2.12, 10.42], [5.5, -0.04, 10.17], [6.89, 2.03, 10.36], [5.5, -4.07, 10.35], [6.9, -2.1, 10.41], [8.2, -0.04, 10.38], [9.87, 1.78, 10.34], [8.46, -4.0, 10.13], [9.8, -1.85, 10.4], [0.06, -4.08, 10.38], [1.26, -1.84, 10.41], [-0.41, 0.02, 10.36], [1.26, -6.28, 10.42], [0.96, 0.0, 12.54], [10.13, -2.71, 12.67], [3.19, 1.32, 12.64], [0.91, -5.32, 12.65], [10.07, -0.02, 12.53], [5.49, -5.4, 12.62], [3.28, -4.04, 12.6], [0.9, -2.78, 12.64], [10.16, 2.75, 12.62], [7.73, -3.95, 12.62], [5.5, -2.69, 12.62], [3.18, -1.31, 12.63], [7.83, -1.33, 12.64], [5.5, 0.01, 12.63], [7.78, 1.31, 12.62], [-0.61, -0.0, 14.77], [8.55, -2.7, 14.73], [1.66, -6.74, 14.74], [-0.63, -5.39, 14.73], [8.54, 0.01, 14.77], [3.96, -5.4, 14.75], [1.7, -4.04, 14.74], [-0.64, -2.7, 14.71], [8.54, 2.71, 14.78], [6.23, -4.04, 14.74], [3.96, -2.69, 14.74], [1.66, -1.36, 14.74], [6.26, -1.34, 14.74], [3.96, 0.0, 14.72], [6.26, 1.35, 14.73], [0.92, 0.0, 16.84], [10.07, -2.71, 16.9], [3.2, 1.35, 16.86], [0.9, -5.39, 16.88], [10.06, 0.0, 16.83], [5.5, -5.4, 16.88], [3.21, -4.05, 16.88], [0.9, -2.71, 16.87], [10.08, 2.71, 16.89], [7.75, -4.04, 16.84], [5.5, -2.69, 16.86], [3.19, -1.35, 16.86], [7.79, -1.35, 16.87], [5.47, 0.0, 16.88], [7.79, 1.35, 16.88], [-2.93, 6.85, 11.48]], "top_of_the_easiest_route_A": [[1.39, -4.05, 21.4], [2.85, -2.01, 21.18], [1.53, 0.0, 21.22], [2.85, -6.09, 21.18], [4.17, -4.05, 21.22], [5.68, -2.18, 21.18], [4.36, 0.0, 21.38], [5.68, 2.18, 21.18], [7.34, -4.05, 21.25], [8.58, -1.8, 21.19], [6.9, 0.0, 21.21], [8.58, 1.8, 21.19], [9.78, -4.05, 21.24], [0.02, -6.21, 21.17], [10.26, 0.0, 21.19], [0.02, -1.89, 21.17], [-0.58, 0.0, 19.01], [8.52, -2.78, 18.96], [1.63, -6.74, 18.97], [-0.68, -5.37, 18.95], [8.53, 0.0, 19.09], [3.96, -5.38, 18.97], [1.66, -4.05, 18.96], [-0.68, -2.73, 18.95], [8.52, 2.78, 18.96], [6.16, -4.05, 19.04], [3.96, -2.72, 18.97], [1.63, -1.36, 18.97], [6.27, -1.28, 18.96], [3.89, 0.0, 18.99], [6.27, 1.28, 18.96], [2.66, -2.04, 0.23], [4.12, -0.04, 0.25], [2.67, -6.14, 0.23], [4.11, -4.1, 0.27], [5.54, -2.09, 0.23], [6.98, -0.05, 0.31], [5.55, -6.1, 0.23], [6.99, -4.09, 0.21], [8.41, -2.06, 0.2], [9.83, -0.04, 0.21], [8.4, 1.98, 0.2], [9.82, -4.11, 0.3], [11.25, -2.06, 0.2], [1.23, -4.1, 0.3], [11.26, 1.97, 0.2], [1.21, -0.04, 0.19], [2.64, -0.09, 2.23], [4.09, -6.17, 2.26], [2.65, -4.15, 2.28], [4.08, -2.12, 2.26], [5.52, -0.1, 2.28], [6.96, 1.93, 2.27], [5.53, -4.15, 2.25], [6.96, -2.12, 2.25], [8.4, -0.1, 2.28], [9.81, 1.92, 2.26], [8.38, -4.15, 2.27], [9.81, -2.12, 2.25], [11.23, -0.1, 2.27], [1.21, -2.12, 2.26], [11.25, -4.15, 2.26], [1.21, -6.17, 2.25], [2.63, -6.21, 4.27], [4.07, -4.19, 4.28], [2.63, -2.17, 4.28], [4.05, -0.14, 4.27], [5.5, 1.88, 4.29], [6.92, -4.19, 4.28], [5.49, -2.16, 4.27], [6.94, -0.14, 4.28], [8.37, 1.88, 4.3], [9.8, -4.19, 4.28], [8.37, -2.17, 4.27], [9.8, -0.14, 4.3], [-0.22, -2.17, 4.3], [1.21, -0.14, 4.28], [-0.22, -6.22, 4.27], [1.2, -4.19, 4.29], [2.62, -4.24, 6.31], [4.05, -2.22, 6.31], [2.61, -0.19, 6.3], [4.04, -6.26, 6.3], [5.47, -4.24, 6.32], [6.89, -2.21, 6.28], [5.46, -0.18, 6.28], [6.92, 1.84, 6.31], [8.35, -4.23, 6.28], [9.79, -2.22, 6.29], [8.35, -0.18, 6.31], [9.79, 1.82, 6.32], [-0.23, -0.2, 6.3], [1.2, -6.27, 6.3], [-0.23, -4.24, 6.31], [1.19, -2.21, 6.33], [2.61, -2.24, 8.35], [4.03, -0.23, 8.29], [2.6, -6.32, 8.36], [4.01, -4.27, 8.35], [5.46, -2.29, 8.34], [6.87, -0.24, 8.28], [5.45, 1.82, 8.32], [6.91, -4.3, 8.33], [8.29, -2.25, 8.25], [9.78, -0.24, 8.34], [8.33, 1.74, 8.38], [9.77, -4.33, 8.26], [-0.24, -6.33, 8.31], [1.18, -4.28, 8.3], [-0.25, -2.28, 8.41], [1.17, -0.22, 8.36], [2.78, -0.17, 10.37], [4.09, -6.23, 10.39], [2.47, -4.31, 10.31], [4.02, -2.34, 10.42], [5.44, -0.35, 10.21], [6.77, 1.78, 10.4], [5.45, -4.26, 10.34], [6.89, -2.37, 10.4], [8.07, -0.25, 10.35], [9.74, 1.65, 10.41], [8.37, -4.46, 10.27], [9.65, -2.44, 10.14], [-0.01, -4.22, 10.41], [1.25, -2.06, 10.39], [-0.42, -0.25, 10.36], [1.18, -6.46, 10.42], [0.97, -0.02, 12.54], [10.14, -2.68, 12.63], [3.19, 1.32, 12.63], [0.97, -5.34, 12.65], [10.11, 0.04, 12.68], [5.52, -5.4, 12.62], [3.29, -4.03, 12.61], [0.91, -2.76, 12.69], [10.11, 2.75, 12.64], [7.78, -3.98, 12.62], [5.52, -2.68, 12.6], [3.2, -1.31, 12.63], [7.79, -1.32, 12.66], [5.53, 0.06, 12.63], [7.85, 1.39, 12.62], [-0.6, 0.03, 14.75], [8.56, -2.69, 14.73], [1.67, -6.74, 14.74], [-0.6, -5.37, 14.76], [8.54, 0.03, 14.77], [3.97, -5.39, 14.73], [1.71, -4.04, 14.76], [-0.6, -2.64, 14.79], [8.55, 2.74, 14.72], [6.25, -4.03, 14.73], [3.97, -2.68, 14.75], [1.68, -1.34, 14.74], [6.26, -1.32, 14.72], [3.98, 0.01, 14.71], [6.28, 1.36, 14.74], [0.92, 0.01, 16.84], [10.08, -2.7, 16.89], [3.2, 1.35, 16.86], [0.92, -5.39, 16.89], [10.07, 0.02, 16.83], [5.5, -5.4, 16.86], [3.22, -4.04, 16.88], [0.92, -2.7, 16.9], [10.07, 2.73, 16.89], [7.76, -4.04, 16.84], [5.5, -2.68, 16.86], [3.2, -1.34, 16.87], [7.8, -1.34, 16.88], [5.48, 0.01, 16.88], [7.79, 1.37, 16.88], [9.75, -0.84, 11.02]]}, "run_times": ["search for forms and paths on the learned potential PET-MAD (173 atoms): 7,632 s on 16 vCPUs (AMD EPYC).", "r²SCAN relaxations of forms, paths and saddles in the DFT code, 16 runs (173 atoms): 22 to 152 s each on one H100.", "force constants on the learned potential PET-MAD, from which DFT's optimiser starts, 11 runs (173 atoms): 90 to 252 s each on 8 vCPUs (AMD EPYC, Intel Xeon).", "search for forms and paths on the learned potential PET-MAD, 14 runs (129 to 173 atoms): 2 to 2,034 s each on 8 vCPUs (AMD EPYC, Intel Xeon).", "r²SCAN single point, with a search for lower electronic states, in the DFT code, 22 runs (172 to 173 atoms): 65 to 80 s each on one H100.", "PBEsol stresses of the perfect crystal, for its lattice, in the DFT code (2 atoms): 5 s on 16 vCPUs (AMD EPYC).", "PBEsol single point, with a search for lower electronic states, in the DFT code, 6 runs (172 to 173 atoms): 31 to 46 s each on one H100.", "RPBE stresses of the perfect crystal, for its lattice, in the DFT code (2 atoms): 7 s on 16 vCPUs (AMD EPYC).", "RPBE single point, with a search for lower electronic states, in the DFT code, 7 runs (129 to 173 atoms): 32 to 38 s each on one H100.", "r²SCAN relaxations of forms, paths and saddles in the DFT code, 3 runs (129 atoms): 172 to 382 s each on 8 vCPUs (AMD EPYC, Intel Xeon).", "r²SCAN single point, with a search for lower electronic states, in the DFT code, 3 runs (129 atoms): 257 to 319 s each on 16 vCPUs (AMD EPYC).", "PBEsol single point, with a search for lower electronic states, in the DFT code, 2 runs (129 atoms): 129 to 267 s each on 16 vCPUs (Intel Xeon).", "RPBE single point, with a search for lower electronic states, in the DFT code (129 atoms): 179 s on 16 vCPUs (Intel Xeon).", "r²SCAN single point, with a search for lower electronic states, in the DFT code (128 atoms): 31 s on one H200.", "PBEsol single point, with a search for lower electronic states, in the DFT code (128 atoms): 17 s on one H200.", "RPBE single point, with a search for lower electronic states, in the DFT code (128 atoms): 22 s on one H200."]}